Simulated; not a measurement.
{"property": "local vibrational modes of a defect", "host": "In₀.₅Ga₀.₅As, with In and Ga in alternate (001) planes (the real alloy is mostly random)", "formula": "InGaAs2", "defect": "Si on a site of In", "symbol": "Si_In", "charge": "+1", "space_group_of_the_host": "P-4m2", "series": ["Local modes of an atom on a site of In in In₀.₅Ga₀.₅As, with In and Ga in alternate (001) planes (the real alloy is mostly random)", "Local modes of Si_In in In₀.₅Ga₀.₅As, with In and Ga in alternate (001) planes (the real alloy is mostly random), by charge", "Local modes of Si_In(+1) across hosts"], "method": "Every value is calculated by DFT, and not measured, in the plane-wave PAW program VASP 6.6.1, and is in the meta-GGA r²SCAN unless it's under another method's name. The cell has 64 sites, on the lattice of r²SCAN in our DFT code, with a shifted 2×2×2 k-mesh, a cutoff of 500 eV and the PAW files As_GW, Ga_d_GW, In_d and Si. Its charge has a uniform background, and its forces no correction for that. Each run began with a rough one in PBEsol, from neutral atoms, whose mismatch in charge can set off a BRMIX warning there. The form and spin that it starts from were the lowest at this charge in HSE06, in a search of many sites, shapes and spins in our DFT code, on an earlier build, in which this charge is stable for some Fermi levels. That leaves out states whose carrier spreads into the host's bands. Such a search misses a lower form in about 4% of cases. r²SCAN relaxed that start, and moved the light atom (Si#1) by ±0.02 Å along three axes. The other force constants began as the perfect supercell's in r²SCAN, with guessed springs for new bonds. Those that a local mode needs were then calculated, by further moves along it, until at least 95% of it lay along calculated moves. That analysis is by our own code. To compare methods, r²SCAN, the screened hybrid HSE06 and the GGAs PBEsol and RPBE were each set to relax the defect in a cell of 64 sites with one k-point, and to move it there along the highest of those modes, up to three (only the highest of a degenerate set), allowing for a small change in their shape. All keep that one lattice. Each method's own would change its values. There is no dispersion term, spin–orbit coupling, temperature or zero-point expansion of the lattice.", "lab_check": "For modes of heavier atoms, r²SCAN passed a check against 45 measured lines in semiconductors, with none in an oxide. It found no mode for one. Its harmonic values of the rest were 2.0% off on average and 9% at worst, and its changes between defects in one host were 8% off, with the right sign in 269 of the 270 that were over 3%. HSE06 was about 2% off, and PBEsol and RPBE 3 to 4% too low. Over both H and heavier atoms, 45 isotope shifts were 4.6% off. Most of the measured lines were read in abstracts, reviews and tables, and no mode in a gap of the host's bands was among them.", "known_error": "No larger cell was tried in this host. In silicon, a cell of this size with this k-mesh mostly gave wavenumbers up to 3% lower than one of 216 sites, and another structure for H beside Pt or Ag. Harder PAW files at 950 eV changed 115 defects' modes by 0.5% on average and 7% at most. Moving every atom changed three defects' by at most 0.2%. A mode near a band's edge can count as local in one cell and not in another, and one can be missed if it's weakly localised, above all in a gap, or if it lies mostly on a displaced neighbour. Under 1,000 cm⁻¹ HSE06's values, which come from its forces, are now and then rough. ", "definitions": "A local mode here lies outside the perfect crystal's phonon bands (over 1% above their top, or in a gap and 2.5% clear of them), and has at least 30% of its kinetic energy on the light atoms and their neighbours. The defect's other atoms may have modes of their own, which are given apart, and only where they were calculated and lie over 2% above the bands. The point group is that of the atoms within about 3 Å of the defect, to 0.05 Å. Modes that it makes degenerate are given as one, at their mean, since the cell's shape and its k-points can split them, and can lower the point group too. Wavenumbers are harmonic unless they're called anharmonic, and are for each element's commonest isotope. Whether a mode shows in infrared absorption or Raman scattering isn't calculated. A light atom's force constants and own wavenumbers are with every other atom held, along its three principal axes, and aren't lines of a spectrum. Its quartiles are those of the wavenumbers among which its kinetic energy along that axis is shared once all atoms move. Inside the host's bands these are rough, since they rest mostly on the perfect crystal's force constants, and are no sharp lines. A small v is a vacancy.", "notes": ["The perfect host's force constants were partly calculated with the PAW file In_d_GW in place of In_d."], "structure_in_r²SCAN": {"shape": "One Si lies on a 4-fold site of In, with 4 As at 2.42 Å.", "point_group": "D2d", "atoms_Å": {"Si#1": "0.000 0.000 0.000", "As#2": "0.000 1.929 1.459", "As#3": "1.929 -0.001 -1.460", "As#4": "0.000 -1.930 1.458", "As#5": "-1.928 -0.001 -1.461"}, "largest_force_left_eV/Å": 0.008}, "electrons_in_r²SCAN": {"net_spin_μB": 0, "least_gap_within_one_spin_at_the_k_point_eV": 1.32, "energies_of_other_net_spins_above_it_unrelaxed_with_64_sites_and_one_k_point_eV": {"2 μB": 1.28}}, "top_of_the_host's_phonon_bands_in_r²SCAN": "267 cm⁻¹, from the force constants of a perfect cell of 216 sites. Those lack the long-range field of the longest longitudinal optical waves, which may lie higher, or in a gap. Without that field a gap among the optical bands can also close, and a mode in it then isn't listed.", "local_modes": [{"r²SCAN_wavenumber_cm⁻¹": 357, "degeneracy": 1, "lies": "33% above the host's phonon bands", "shares_of_its_kinetic_energy": {"Si#1": 0.83, "As#2": 0.04, "As#5": 0.04, "As#3": 0.04, "As#4": 0.04}, "moves_for_a_longest_of_1": {"Si#1": "-0.01 -0.02 -1.00", "As#2": "0.00 0.09 0.11", "As#3": "-0.08 0.00 0.10", "As#4": "0.00 -0.08 0.10", "As#5": "0.08 0.00 0.11"}, "changes_of_bonds_with_those_moves": {"Si#1–As#2": 0.75, "Si#1–As#4": 0.72, "Si#1–As#5": -0.74, "Si#1–As#3": -0.72}, "direction_of_Si#1's_move": "1° from the c axis", "isotopes_in_r²SCAN": [{"change": "³⁰Si in place of ²⁸Si at Si#1", "wavenumber_cm⁻¹": 347, "shift_cm⁻¹": -10.0}], "by_method_with_64_sites_and_one_k_point_cm⁻¹": {"r²SCAN": 361, "HSE06": 368, "PBEsol": 350, "RPBE": 366}, "methods'_range_as_%_of_their_mean": 5.2}, {"r²SCAN_wavenumber_cm⁻¹": 352, "degeneracy": 2, "split_in_this_cell_into_cm⁻¹": [352, 352], "lies": "32% above the host's phonon bands", "shares_of_its_kinetic_energy": {"Si#1": 0.82, "As#3": 0.04, "As#4": 0.04, "As#2": 0.04, "As#5": 0.04}, "isotopes_in_r²SCAN": [{"change": "³⁰Si in place of ²⁸Si at Si#1", "wavenumber_cm⁻¹": 342, "shift_cm⁻¹": -9.7}], "by_method_with_64_sites_and_one_k_point_cm⁻¹": {"r²SCAN": 352, "HSE06": 360, "PBEsol": 345, "RPBE": 356}, "methods'_range_as_%_of_their_mean": 4.2}], "light_atoms_in_r²SCAN": [{"atom": "Si#1", "neighbours_Å": {"As#2": 2.419, "As#4": 2.419, "As#5": 2.419, "As#3": 2.419}, "principal_axes": [{"axis": "0.01 0.01 1.00", "force_constant_eV/Å²": 11.2, "own_wavenumber_cm⁻¹": 330, "quartiles_cm⁻¹": [360, 360, 360]}, {"axis": "-0.42 0.91 -0.01", "force_constant_eV/Å²": 10.8, "own_wavenumber_cm⁻¹": 324, "quartiles_cm⁻¹": [350, 350, 350]}, {"axis": "0.91 0.42 -0.01", "force_constant_eV/Å²": 10.8, "own_wavenumber_cm⁻¹": 324, "quartiles_cm⁻¹": [350, 350, 350]}]}], "bonds_by_method_with_64_sites_and_one_k_point_Å": {"mean from Si#1 to As#2, As#4, As#5 and As#3": {"r²SCAN": 2.419, "HSE06": 2.417, "PBEsol": 2.427, "RPBE": 2.415}}, "host_crystal": {"primitive_cell_Å": ["4.1530 0.0000 0.0000", "0.0000 4.1530 0.0000", "0.0000 0.0000 5.9224"], "supercell_matrices": {"64 sites": [[2, -2, 0], [2, 2, 0], [0, 0, 2]]}}, "run_times": ["r²SCAN relaxation, force constants and local modes, in VASP, in the small cell, on a 2×2×2 k-mesh (64 atoms): 2,727 s on 32 vCPUs (AMD EPYC).", "r²SCAN relaxation and displacements, in VASP, in the small cell (64 atoms): 1,114 s on 16 vCPUs (AMD EPYC).", "HSE06 relaxation and displacements, in VASP, in the small cell (64 atoms): 1,674 s on 32 vCPUs (AMD EPYC).", "PBEsol relaxation and displacements, in VASP, in the small cell (64 atoms): 509 s on 16 vCPUs (AMD EPYC).", "RPBE relaxation and displacements, in VASP, in the small cell (64 atoms): 486 s on 16 vCPUs (AMD EPYC).", "r²SCAN single point at another spin, in VASP, in the small cell (64 atoms): 113 s on 32 vCPUs (AMD EPYC)."]}